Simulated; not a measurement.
{"material": "I-43d Y₂C₃(100) on Pm-3m KNiF₃(100)", "family": "metals on semiconductors and insulators", "design": {"substrate": "KNiF3", "film": "Y2C3", "fit": 1}, "method": "One abrupt interface between two stoichiometric slabs in vacuum, at 0 K, with the film strained to the substrate. Indices are on the axes of each space group's standard setting. Each crystal was relaxed beforehand in r²SCAN+rVV10 in VASP. The learned potential PET-MAD ranked its faces and endings, and with D3 chose the arrangement, and but for magnetic metals and some other magnets set the film's thinning and inner displacements and each slab's far face, which DFT holds as they are. r²SCAN+rVV10 in our DFT code (PAW, 480 eV, dipole correction) relaxed up to 6 Å on each side of the interface, and the same atoms of each slab alone, for up to three pairs of endings. The values are those of the pair with the highest work of separation less the cost of its two cuts, which is the potential's less what the bare slabs gain in DFT. Band edges are those of the unstrained bulk crystals in HSE06, plus any spin–orbit shift from r²SCAN in VASP, lined up by the atoms' potentials in each slab's middle, and followed to the interface along any field there.", "check_against_measurements": {"summary": "The barriers were compared with published measurements on 249 pairs, whatever face was measured and with a pair's two barriers related by its measured gap, and were 0.45 eV off for electrons and 0.53 for holes (root mean square), with the largest misses on wide gaps. Their differences between two substrates under one metal beat predicting none, though for electrons only narrowly without the gaps of over 5 eV, but those between two metals on one substrate didn't: they were 0.44 eV off against 0.38, though 70% of those measured at 0.2 eV or more had the right sign. The works were compared with those of 62 pairs, mostly from liquid drops on ceramics or glass and then raised by 28% (the median by which the solid metals' calculated surface energies exceed their liquids' measured surface tensions), and were 0.76 J/m² too high on average, most of all on nitrides, SiC and diamond, and their differences were worse than predicting none (1.04 against 0.54 J/m²). The dipole is unchecked. Where two metals' barriers were calculated to differ by 0.65 eV or more, the measured difference was typically a third of that, so a ranking of metals is the calculation's, and may not hold in real contacts. The 25 electron barriers that were calculated at 0.6 eV or less, with 1.5 eV or more for holes, were 0.5 eV too low on average. About a fifth of the library was added after this comparison: most of its magnets, ordered alloys and semimetals, every crystal of over 24 atoms, and those with Pr, Nd or a noble gas. Eleven electron barriers with those metals, seven of them Cr's, were then 0.77 eV off, or 0.43 without Cr on BN, which was 2.2 eV too low. Three more were stopped unfinished.", "properties": {"electron barrier": {"bar": "missed, with an error in a change of substrate of 0.63 eV, against a bar of 0.40 and 1.31 for predicting no change", "least_change_taken_as_resolved": "0.65 eV"}, "hole barrier": {"bar": "missed, with an error in a change of substrate of 0.80 eV, against a bar of 0.40 and 1.71 for predicting no change", "least_change_taken_as_resolved": "0.8 eV"}}, "failed": {"a barrier's change between two metals on one substrate": "an error of 0.44 eV, against a bar of 0.40 and 0.38 for predicting no change", "work of separation": "an error in a change of 1.04 J/m², against a bar of 0.45 and 0.54 for predicting no change"}}, "known_limit": "Against measurements of liquid metals on crystals with a gap, this method's works of separation did worse than predicting no change. They are those of ideal, clean faces, and can be many times the measured ones, above all on diamond, SiC and nitrides. Our DFT code often warns that a k-mesh, which is shifted off Γ, lacks the crystal's symmetry. For 107 bulk crystals with that warning, the HSE06 gaps were within 0.1 eV of VASP's. Its effect on the slabs is untested.", "warnings": ["HSE06 can miss a magnet's gap by over 1 eV. It makes those of iron(III)'s and chromium(III)'s oxides too wide, and those of manganese(II)'s compounds too narrow.", "Nothing tests how far the two crystals would react in time, or whether this interface could be grown. Other faces, endings or oxygen contents can give very different values."], "substrate": {"formula": "KNiF3", "space_group": "Pm-3m", "lattice_lengths_A": [3.974, 3.974, 3.974], "face": "(100)", "cells_in_the_ending": 1, "outer_planes_before_relaxing": "Ni₂F₄, K₂F₂ at 2.0 Å", "on_the_relaxed_bare_face": "each element's outermost atom lies at a depth of 0.0 Å for F, 0.1 Å for Ni and 2.0 Å for K", "space_group_note": "The group is that without the spins. The cell was relaxed in a magnetic order of lower symmetry.", "hse06_gap_eV": 6.24, "r2scan_rvv10_gap_without_spin_orbit_coupling_eV": 3.26, "spin_orbit_coupling_included": false, "bare_ionisation_energy_eV": 7.9, "bare_electron_affinity_eV": 1.66}, "film": {"formula": "Y2C3", "space_group": "I-43d", "lattice_lengths_A": [8.221, 8.221, 8.221], "face": "(100)", "cells_in_the_ending": 1, "outer_planes_before_relaxing": "Y₂C, Y₂C at 1.3 Å, C₄ at 1.7 Å, Y₂C at 2.1 Å", "on_the_relaxed_bare_face": "each element's outermost atom lies at a depth of 0.0 Å for Y and 0.6 Å for C", "note": "The lattice lengths are the unstrained crystal's, and the bare levels the strained film's.", "bare_work_function_eV": 2.95}, "fit": "1 cell of Y₂C₃(100) on 2 of KNiF₃(100), with [001] along [001], in 63.2 Å² and 160 atoms; the film is strained by −3.3% and −3.3% in the plane and +3.4% along its normal", "values": {"electron_barrier_eV": 2.09, "hole_barrier_eV": 4.16, "work_of_separation_J_per_m2": 2.04, "shortest_distance_across_A": 2.25, "interface_dipole_eV": -0.79}, "standard_errors": {"work_of_separation_J_per_m2": 0.33, "electron_barrier_eV": 0.14, "hole_barrier_eV": 0.14, "interface_dipole_eV": 0.35, "shortest_distance_across_A": 0.1}, "definitions": {"electron_barrier_eV": "The substrate's conduction edge less the Fermi level.", "hole_barrier_eV": "The Fermi level less the substrate's valence edge.", "work_of_separation_J_per_m2": "The energy to part the interface into two relaxed slabs, with the film still strained.", "shortest_distance_across_A": "The shortest distance between an atom of the substrate and one of the film.", "interface_dipole_eV": "How far joining raises the film's levels against the substrate's, from where a common vacuum level puts them.", "standard_errors": "Rough allowances for tied endings, a field in a slab, charge in r²SCAN's bands or a semimetal's gap on the k-mesh. They aren't statistical, and leave out the method's own error."}, "search": ["the learned potential PET-MAD, with D3's dispersion, relaxed 48 placings of 6 pairs of endings, and has a work of separation of 1.07 J/m² for this one", "KNiF₃ ends, before relaxing and in one cell of its face, in Ni₂F₄, K₂F₂ at 2.0 Å", "Y₂C₃ ends, before relaxing and in one cell of its face, in Y₂C, Y₂C at 1.3 Å, C₄ at 1.7 Å, Y₂C at 2.1 Å", "the potential has no spin, and was given Mg in place of Ni"], "other_endings": ["in the same DFT with Y₂C₃ ending in C₂, Y₂C at 0.4 Å, Y₂C at 1.7 Å, C₄ at 2.1 Å, which ranks 0.31 J/m² behind: electron barrier 2.23 eV, hole barrier 4.01 eV, dipole −0.44 eV and work of separation 1.73 J/m², with a bare work function of 3.45 eV for Y₂C₃ and C–Ni nearest across (its joined cell's furthest atom, of F, moved 3.22 Å; less sure, for a rearranged joined cell, the start of a reaction or of mixing and an unsettled relaxation)", "in the same DFT with Y₂C₃ ending in C₄, Y₂C at 0.4 Å, Y₂C at 1.7 Å, C₄ at 2.1 Å, which ranks 0.67 J/m² behind: electron barrier 2.36 eV, hole barrier 3.89 eV, dipole −0.10 eV and work of separation 1.39 J/m², with a bare work function of 3.92 eV for Y₂C₃ and C–Ni nearest across (its joined cell's furthest atom, of Y, moved 1.28 Å; less sure, for a rearranged joined cell and a slab that may have changed form)", "another pair of endings ties with the first, in this ranking or in the potential's alone, so its values could have come first"], "bonding": "shortest distance across 2.25 Å (Y–F, the film's atom first); contacts within 1.17 times their covalent radii and 0.7 Å of both atoms' shortest: Y–F 14.2 per nm² at 2.25–2.69 Å, C–Ni 1.6 per nm² at 2.29 Å, Y–Ni 9.5 per nm² at 2.60–3.54 Å", "magnetism": ["bulk KNiF₃ is antiferromagnetic, with 1.7 µB on Ni, which came lowest from 4 collinear starts in VASP's r²SCAN before it was relaxed, by 38 meV for each magnetic atom; longer and non-collinear orders weren't tried, and the real crystal's may differ", "in our DFT code's spheres, which differ from VASP's, its magnetic atoms nearest the interface have 1.1 to 1.4 µB on Ni, against 1.7 µB on Ni at the bare face; inside the slab they have 1.7 µB on Ni", "KNiF₃'s cells are counted as magnetic ones, and its slab's moments needn't cancel", "with spins started as in the bulk, the joined cell has −1.5 µB, and its parts 0.0"], "moments_of_the_structures_atoms_bohr_magnetons": [0.0, 0.04, 0.0, -0.04, 1.67, -0.0, 0.0, -1.67, 0.0, -0.0, -0.0, 0.0, -0.0, -0.0, 1.67, -0.0, -0.0, -1.67, -0.0, -0.0, -0.0, 0.0, -0.0, -0.0, 1.68, 0.0, 0.0, -1.68, 0.0, 0.0, 0.0, -0.0, 0.0, 0.0, 1.67, -0.0, -0.0, -1.67, -0.0, -0.0, -0.0, -0.03, -0.0, 0.03, 1.09, -0.01, -0.0, -1.28, -0.01, -0.01, 0.0, 0.04, 0.0, -0.04, 1.67, 0.0, 0.0, -1.67, -0.0, -0.0, -0.0, 0.0, -0.0, -0.0, 1.67, -0.0, -0.0, -1.67, -0.0, -0.0, -0.0, 0.0, -0.0, -0.0, 1.68, 0.0, 0.0, -1.68, 0.0, 0.0, 0.0, -0.0, 0.0, 0.0, 1.67, -0.0, -0.0, -1.67, -0.0, -0.0, -0.0, -0.03, -0.0, 0.02, 1.16, -0.0, -0.01, -1.35, -0.01, -0.01, 0.01, -0.0, -0.01, 0.0, -0.01, -0.04, 0.0, -0.02, 0.0, 0.0, -0.0, 0.0, -0.0, -0.0, -0.0, 0.0, -0.02, -0.0, -0.02, -0.02, -0.0, 0.0, 0.0, -0.01, 0.0, 0.0, -0.0, 0.0, -0.0, -0.0, 0.0, -0.0, 0.0, -0.0, -0.01, -0.0, -0.0, -0.0, -0.01, -0.0, -0.0, -0.0, -0.0, 0.0, -0.0, -0.0, -0.01, -0.01, -0.01, 0.01, -0.0, 0.0, 0.0, -0.01, 0.02, -0.03, 0.0, -0.05, -0.0, -0.01], "structure": {"cell_A": [[5.62, 5.62, 0.0], [-5.62, 5.62, 0.0], [0.0, 0.0, 46.08]], "symbols": "K F K F Ni F F Ni F F K F K F Ni F F Ni F F K F K F Ni F F Ni F F K F K F Ni F F Ni F F K F K F Ni F F Ni F F K F K F Ni F F Ni F F K F K F Ni F F Ni F F K F K F Ni F F Ni F F K F K F Ni F F Ni F F K F K F Ni F F Ni F F C C C C C Y Y Y Y C C C C C C Y Y Y Y C C C C C C Y Y Y Y C C C C C C Y Y Y Y C C C C C C Y Y Y Y C C C C C C Y Y Y Y C", "substrate_atoms": 100, "positions_from_the_learned_potential_A": [[0.0, 2.81, 6.99], [2.81, 2.81, 6.9], [-2.81, 5.62, 6.99], [5.62, 5.62, 6.9], [2.81, 2.81, 8.87], [-1.41, 7.02, 8.89], [4.21, 4.21, 8.89], [-0.0, 0.0, 8.87], [1.4, 4.22, 8.89], [1.4, 1.41, 8.89], [-2.81, 5.62, 10.87], [-0.0, 0.0, 10.86], [-0.0, 2.81, 10.88], [2.81, 2.81, 10.86], [-0.0, 0.0, 12.84], [1.4, 4.22, 12.84], [1.4, 1.4, 12.84], [2.81, 2.81, 12.84], [-1.4, 7.02, 12.84], [-1.4, 9.84, 12.84], [0.0, 2.81, 14.82], [2.81, 2.81, 14.82], [-2.81, 5.62, 14.82], [-0.0, 0.0, 14.82], [2.81, 2.81, 16.81], [-1.4, 7.02, 16.81], [4.22, 4.22, 16.81], [0.0, 0.0, 16.81], [1.4, 4.22, 16.81], [1.4, 1.4, 16.81], [-2.81, 5.62, 18.8], [-5.62, 5.62, 18.8], [-0.0, 2.81, 18.8], [2.81, 2.81, 18.8], [-5.6, 5.62, 20.76], [1.4, 4.23, 20.82], [-4.21, 7.02, 20.78], [-2.81, 8.43, 20.71], [-1.4, 7.02, 20.83], [-1.39, 9.84, 20.85], [-0.02, 2.8, 22.63], [2.74, 2.8, 22.69], [-2.79, 5.59, 22.73], [0.08, 0.09, 22.82], [2.85, 2.99, 24.53], [-1.48, 7.14, 24.77], [4.18, 4.32, 24.64], [0.07, 11.15, 24.78], [1.31, 4.11, 24.82], [-4.09, 7.1, 25.05], [0.0, 8.43, 6.99], [2.81, 8.43, 6.9], [2.81, 5.62, 6.99], [-0.0, 5.62, 6.9], [-2.81, 2.81, 8.87], [4.21, 7.02, 8.89], [-1.41, 4.21, 8.89], [-0.0, 5.62, 8.87], [-4.22, 4.22, 8.89], [1.4, 7.03, 8.89], [2.81, 5.62, 10.87], [-0.0, 5.62, 10.86], [-0.0, 8.43, 10.88], [2.81, 8.43, 10.86], [-0.0, 5.62, 12.84], [1.4, 9.84, 12.84], [1.4, 7.02, 12.84], [2.81, 8.43, 12.84], [4.22, 7.02, 12.84], [-1.4, 4.22, 12.84], [0.0, 8.43, 14.82], [2.81, 8.43, 14.82], [2.81, 5.62, 14.82], [-0.0, 5.62, 14.82], [2.81, 8.43, 16.81], [4.22, 7.02, 16.81], [-1.4, 4.22, 16.81], [-0.0, 5.62, 16.81], [1.4, 9.84, 16.81], [1.4, 7.02, 16.81], [2.81, 5.62, 18.8], [0.0, 5.62, 18.8], [-0.0, 8.43, 18.8], [2.81, 8.43, 18.8], [-0.0, 5.63, 20.77], [1.41, 9.83, 20.85], [1.4, 7.02, 20.79], [2.8, 8.41, 20.75], [4.22, 7.02, 20.81], [-1.41, 4.21, 20.87], [0.03, 8.43, 22.72], [2.75, 8.26, 22.81], [2.81, 5.64, 22.68], [0.05, 5.71, 22.87], [2.79, 8.37, 24.77], [-1.16, 1.48, 24.99], [-1.35, 4.04, 24.54], [-0.09, 5.62, 24.87], [-4.15, 4.2, 24.74], [1.45, 6.95, 25.18], [1.77, 5.48, 38.73], [-3.37, 4.78, 38.63], [0.69, 5.95, 39.18], [-2.33, 4.19, 39.03], [1.96, 2.33, 38.63], [-0.01, 3.68, 38.54], [-1.59, 6.61, 38.62], [3.46, 4.41, 37.38], [-4.95, 6.03, 37.22], [2.16, 2.34, 37.33], [-0.96, 2.21, 36.67], [-0.4, 8.34, 37.5], [3.92, 6.77, 36.98], [0.28, 9.15, 36.74], [-0.81, 5.4, 36.58], [-2.65, 3.84, 36.36], [1.24, 6.73, 36.54], [-2.12, 7.27, 35.25], [0.69, 3.28, 35.22], [-0.62, 5.35, 35.23], [-3.65, 5.53, 34.49], [2.33, 4.99, 34.48], [-4.58, 6.43, 34.84], [3.2, 4.09, 34.9], [2.14, 8.08, 34.42], [0.18, 9.54, 34.24], [4.09, 6.67, 34.34], [-2.05, 4.41, 33.17], [0.69, 6.14, 33.18], [2.11, 8.1, 33.06], [-0.99, 7.89, 32.96], [-0.39, 2.65, 33.0], [-1.84, 6.95, 32.6], [0.46, 3.58, 32.58], [4.95, 5.25, 32.24], [2.97, 3.89, 32.21], [-4.33, 6.65, 32.33], [3.55, 7.27, 31.05], [0.78, 8.92, 31.12], [4.82, 5.16, 30.87], [1.91, 5.61, 30.13], [-3.31, 5.03, 30.48], [1.07, 6.56, 30.52], [-2.33, 4.12, 30.73], [-3.22, 8.01, 29.27], [0.23, 3.86, 29.93], [-1.55, 6.62, 30.22], [3.61, 4.5, 28.88], [-4.85, 6.15, 29.07], [1.72, 2.83, 28.16], [-1.04, 2.16, 28.76], [-0.47, 8.57, 27.62], [3.64, 7.12, 28.08], [0.5, 9.36, 27.97], [-0.88, 5.51, 28.3], [-2.65, 3.93, 28.32], [1.19, 6.74, 27.88], [-2.17, 7.08, 27.06], [0.09, 2.91, 26.54], [-0.59, 5.11, 27.03]], "relaxed_positions_A": [[0.0, 2.81, 6.99], [2.81, 2.81, 6.9], [-2.81, 5.62, 6.99], [5.62, 5.62, 6.9], [2.81, 2.81, 8.87], [-1.41, 7.02, 8.89], [4.21, 4.21, 8.89], [-0.0, 0.0, 8.87], [1.4, 4.22, 8.89], [1.4, 1.41, 8.89], [-2.81, 5.62, 10.87], [-0.0, 0.0, 10.86], [-0.0, 2.81, 10.88], [2.81, 2.81, 10.86], [0.0, 0.0, 12.84], [1.4, 4.22, 12.84], [1.4, 1.4, 12.84], [2.81, 2.81, 12.84], [-1.4, 7.02, 12.84], [-1.4, 9.84, 12.84], [0.0, 2.81, 14.82], [2.81, 2.81, 14.82], [-2.81, 5.62, 14.82], [0.0, 0.0, 14.82], [2.81, 2.81, 16.81], [-1.4, 7.02, 16.81], [4.22, 4.22, 16.81], [0.0, 0.0, 16.81], [1.4, 4.22, 16.81], [1.4, 1.4, 16.81], [-2.81, 5.62, 18.8], [-5.62, 5.62, 18.8], [0.0, 2.81, 18.8], [2.81, 2.81, 18.8], [-5.61, 5.61, 20.81], [1.4, 4.22, 20.73], [-4.19, 7.01, 20.75], [-2.8, 8.45, 20.76], [-1.4, 7.02, 20.83], [-1.4, 9.85, 20.79], [0.04, 2.76, 22.57], [2.75, 2.92, 22.71], [-2.83, 5.57, 22.7], [0.1, -0.01, 22.8], [2.88, 3.21, 24.75], [-1.62, 6.96, 24.59], [4.52, 4.16, 24.9], [0.11, 11.26, 25.17], [1.34, 4.3, 25.31], [-4.33, 7.35, 24.83], [0.0, 8.43, 6.99], [2.81, 8.43, 6.9], [2.81, 5.62, 6.99], [-0.0, 5.62, 6.9], [-2.81, 2.81, 8.87], [4.21, 7.02, 8.89], [-1.41, 4.21, 8.89], [-0.0, 5.62, 8.87], [-4.22, 4.22, 8.89], [1.4, 7.03, 8.89], [2.81, 5.62, 10.87], [-0.0, 5.62, 10.86], [-0.0, 8.43, 10.88], [2.81, 8.43, 10.86], [0.0, 5.62, 12.84], [1.4, 9.84, 12.84], [1.4, 7.02, 12.84], [2.81, 8.43, 12.84], [4.22, 7.02, 12.84], [-1.4, 4.22, 12.84], [0.0, 8.43, 14.82], [2.81, 8.43, 14.82], [2.81, 5.62, 14.82], [0.0, 5.62, 14.82], [2.81, 8.43, 16.81], [4.22, 7.02, 16.81], [-1.4, 4.22, 16.81], [0.0, 5.62, 16.81], [1.4, 9.84, 16.81], [1.4, 7.02, 16.81], [2.81, 5.62, 18.8], [0.0, 5.62, 18.8], [0.0, 8.43, 18.8], [2.81, 8.43, 18.8], [0.01, 5.62, 20.82], [1.4, 9.82, 20.75], [1.4, 7.01, 20.75], [2.79, 8.42, 20.8], [4.21, 7.02, 20.81], [-1.41, 4.21, 20.84], [-0.05, 8.42, 22.77], [2.62, 8.37, 22.79], [2.87, 5.69, 22.77], [0.14, 5.64, 22.85], [2.73, 8.43, 24.96], [-1.43, 1.34, 24.89], [-1.26, 3.9, 24.49], [-0.19, 5.62, 25.0], [-3.72, 4.64, 25.5], [1.11, 7.21, 25.39], [1.01, 5.4, 38.37], [-4.12, 4.71, 38.27], [-0.06, 5.88, 38.82], [-3.09, 4.12, 38.67], [1.2, 2.26, 38.26], [-0.77, 3.61, 38.18], [-2.34, 6.53, 38.25], [2.7, 4.34, 37.01], [-5.7, 5.96, 36.86], [1.41, 2.27, 36.97], [-1.71, 2.14, 36.3], [-1.15, 8.27, 37.14], [3.17, 6.7, 36.61], [-0.47, 9.07, 36.38], [-1.56, 5.33, 36.21], [-3.4, 3.77, 36.0], [0.49, 6.66, 36.17], [-2.87, 7.2, 34.89], [-0.06, 3.21, 34.86], [-1.37, 5.28, 34.87], [-4.41, 5.46, 34.13], [1.58, 4.92, 34.12], [-5.33, 6.36, 34.48], [2.45, 4.02, 34.53], [1.39, 8.01, 34.05], [-0.57, 9.47, 33.88], [3.34, 6.6, 33.97], [-2.8, 4.34, 32.81], [-0.07, 6.06, 32.82], [1.36, 8.02, 32.69], [-1.74, 7.82, 32.6], [-1.14, 2.58, 32.63], [-2.59, 6.88, 32.24], [-0.29, 3.51, 32.22], [4.18, 5.18, 31.92], [2.21, 3.79, 31.81], [-5.09, 6.6, 31.86], [2.81, 7.15, 30.66], [0.02, 8.88, 30.67], [4.14, 5.13, 30.55], [1.17, 5.52, 29.9], [-4.01, 4.95, 30.1], [0.16, 6.34, 30.21], [-3.01, 4.07, 30.3], [-4.19, 8.05, 29.61], [-0.55, 3.84, 29.66], [-2.29, 6.62, 29.85], [2.82, 4.35, 28.57], [-5.63, 6.04, 28.69], [1.37, 2.4, 28.25], [-1.65, 2.13, 28.39], [-1.2, 8.34, 27.64], [3.01, 6.97, 27.92], [-0.2, 9.07, 28.05], [-1.6, 5.47, 27.98], [-3.35, 3.83, 27.75], [0.61, 6.65, 27.63], [-2.75, 6.93, 26.53], [-0.25, 2.76, 26.25], [-0.89, 4.86, 27.04]], "largest_force_eV_per_A": 0.064}, "run_times": ["structure search with the learned potential PET-MAD and D3 (160 atoms): 518 s on 16 vCPUs (Intel Xeon).", "r²SCAN+rVV10 potentials and edges of a bulk crystal in our DFT code (10 atoms): 12 s on 16 vCPUs (Intel Xeon).", "HSE06 band edges of a bulk crystal in our DFT code (10 atoms): 20 s on 16 vCPUs (AMD EPYC).", "r²SCAN+rVV10 relaxation of a slab in our DFT code, 12 runs (60 to 160 atoms): 75 to 3,914 s each on 16 vCPUs (AMD EPYC, Intel Xeon).", "r²SCAN+rVV10 single point of a slab in our DFT code, 3 runs (160 atoms): 356 to 1,166 s each on 60 vCPUs (AMD EPYC, Intel Xeon).", "r²SCAN+rVV10 single point of a slab in our DFT code, 4 runs (60 to 100 atoms): 34 to 163 s each on 16 vCPUs (Intel Xeon)."]}